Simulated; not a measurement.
{"property": "nucleation of a metal on a surface: a small cluster, flat against heaped", "metal": "Zn", "atoms": 5, "substrate": "monolayer h-BN", "series": ["Zn clusters on monolayer h-BN, by the number of atoms", "Clusters of 5 atoms on monolayer h-BN, by the metal", "Clusters of 5 Zn atoms, by the substrate"], "slab": "It's one free-standing layer. Its cell has 50 atoms.", "method": "Plane-wave PAW DFT, with a dipole correction, a 2×2 k-mesh and 0.03 eV of Gaussian smearing, from which the energies are extrapolated to none. r²SCAN+rVV10 (cutoff 510 eV) chose the structures. PBEsol (510 eV) and rev-vdW-DF2 (510 eV) relaxed those again wherever they give a value, with no wider search. Each of these has its own lattice constant. In the DFT code each final energy had a search for lower electronic states with collinear spins, which doesn't try every magnetic order. There is no spin–orbit, zero-point or thermal term, and no vibrations were calculated. The free atom is in each method's lowest state, which needn't be the real atom's.", "search": "The learned potentials PET-MAD-S v1.6.0 and PET-OMat-S v1.0.0 (with D3) and a third one relaxed 470 random, grown and altered starts, and any that split or came within 4.3 Å of its periodic image was dropped. r²SCAN+rVV10 at 450 eV on a 1×1 k-mesh shifted off Γ began to relax 18 of their low structures, and went on with 9, of which 4 had the full settings. A potential also chose some of the relaxations' steps, but every structure here ends on DFT's own forces (at most 0.06 eV/Å, or 0.08 in the other relaxed methods).", "definitions": "A cluster is heaped if an atom sits on top of others, or stands over 1.2 Å above one and clearly further from the slab, so an upright one counts. Any other is called flat, and can be tilted, puckered or even three-dimensional. Either may be a saddle. One under which a bond of the slab has parted counts apart, as reacted. Reactions, alloying and defects weren't searched for. But for their difference, the energies are of the lower of flat and heaped, and a positive binding is a gain.", "known_errors": "This method missed our own marks against measurements. In r²SCAN+rVV10, dimers' binding on metals had a median error of 47% (0.09 eV; always guessing the measured median gives 34%), too strong in 6 of 14, with the right sign in 10 of 11 changes over 0.1 eV. Lone atoms' binding, nearly all on metals, had a median error of 26% (0.53 eV; always guessing the measured median gives 15%), too strong in 21 of 26, with the right sign in 48 of 62 changes over 0.1 eV. Whether the flat cluster of six is the lower gave the observed wetting in 50 of 59 pairs, and wrongly said 'wets' in 9 and 'does not wet' in 0, while guessing that metals alone are wetted gets 50. No nitride, silica or passivated face was among these. A search of twice the effort from another seed, on 25 random pairs of this sort, ended over 0.1 eV lower for 8 of 129 structures and as much higher for 1 (by at most 1.2 eV, or 11% of that one's binding against free atoms). It found 6 forms that the first hadn't, and missed 3. With a denser mesh (and a metal one layer thicker) or a wider sheet, the binding per atom of 12 clusters of four against free atoms moved by at most 0.09 eV (2%). Heaped less flat moved by at most 0.11 eV (10% of its mean size), but for one case whose new search missed the lowest heap, by 2.0 eV.", "doubts": ["Some of these results are doubtful; see the notes after them."], "energies_eV": {"heaped less flat, for the whole cluster (positive if flat is lower)": {"r²SCAN+rVV10": -0.46, "PBEsol": -0.55, "rev-vdW-DF2": -0.25}, "binding per atom, against lone adatoms": {"r²SCAN+rVV10": 0.32, "PBEsol": 0.36, "rev-vdW-DF2": 0.14}, "binding of the last atom, against a lone adatom": {"r²SCAN+rVV10": 0.32, "PBEsol": 0.32, "rev-vdW-DF2": 0.14}, "energy per atom over the bulk metal": {"r²SCAN+rVV10": 1.22, "PBEsol": 1.17, "rev-vdW-DF2": 0.84}, "binding per atom, against free atoms": {"r²SCAN+rVV10": 0.46, "PBEsol": 0.41, "rev-vdW-DF2": 0.26}, "binding against two clusters, of 3 and 2 atoms": {"r²SCAN+rVV10": 0.99, "PBEsol": 1.09, "rev-vdW-DF2": 0.49}}, "agreement_on_the_sign": {"heaped less flat, for the whole cluster (positive if flat is lower)": "all 3 methods agree", "binding per atom, against lone adatoms": "all 3 methods agree"}, "structures_in_r²SCAN+rVV10": {"surface_cell_ang": [[12.5, 0.0], [6.25, 10.82]], "flat": {"shape": "planar", "raised_atoms": 0, "distances_between_neighbours_ang": [2.67, 2.67, 2.67, 2.67, 2.72, 2.72], "each_atom's_nearest_in_the_slab_ang": ["N 3.48", "B 3.43", "B 3.42", "N 3.48", "B 3.42"], "heights_over_the_clean_slab's_highest_atom_but_H_ang": [3.21, 3.18, 3.24, 3.21, 3.24], "largest_move_of_a_slab_atom_but_H_ang": 0.04, "bader_charge_e": 0.07, "atoms'_Hirshfeld_moments_muB": [0.0, 0.0, 0.0, 0.0, 0.0], "moment_of_the_cell_muB": 0.0, "highest_filled_and_lowest_empty_level_on_the_mesh_from_the_vacuum_eV": [-4.92, -2.72], "binding_within_the_cluster_lifted_off_and_frozen_eV": 1.07, "binding_of_that_frozen_cluster_to_the_slab_eV": 0.78, "distance_to_its_periodic_image_ang": 7.2, "atoms_from_its_middle_ang": ["Zn -2.67 0.03 0.00", "Zn 0.00 0.01 -0.04", "Zn 1.31 2.33 0.02", "Zn -1.30 -2.32 0.00", "Zn 2.66 -0.04 0.02"], "nearest_slab_atoms_ang": ["B 2.27 2.75 -3.23", "B 3.52 0.58 -3.23", "B 1.02 0.58 -3.26", "N 1.02 3.47 -3.24", "N 3.52 -0.86 -3.24", "N -2.73 1.30 -3.23", "N -0.23 -3.02 -3.24", "N -0.23 1.31 -3.26", "N 1.02 -0.86 -3.26", "B -0.23 -1.58 -3.24", "B -1.48 0.59 -3.24", "B -3.98 0.58 -3.22", "B -1.48 -3.75 -3.22", "N -1.48 -0.86 -3.23", "N 2.27 1.31 -3.24", "N -3.98 -0.86 -3.23", "N -2.73 -3.02 -3.23", "B -2.73 -1.58 -3.23", "B 2.27 -1.58 -3.24", "B -0.23 2.75 -3.24"]}, "heaped": {"shape": "three-dimensional", "raised_atoms": 1, "distances_between_neighbours_ang": [2.56, 2.57, 2.57, 2.57, 2.57, 2.58, 2.63], "each_atom's_nearest_in_the_slab_ang": ["B 3.58", "N 3.70", "B 3.57", "N 3.25", "N 5.55"], "heights_over_the_clean_slab's_highest_atom_but_H_ang": [3.35, 3.46, 3.29, 3.15, 5.46], "largest_move_of_a_slab_atom_but_H_ang": 0.08, "bader_charge_e": 0.07, "atoms'_Hirshfeld_moments_muB": [0.0, 0.0, 0.0, 0.0, 0.0], "moment_of_the_cell_muB": 0.0, "highest_filled_and_lowest_empty_level_on_the_mesh_from_the_vacuum_eV": [-5.07, -2.77], "binding_within_the_cluster_lifted_off_and_frozen_eV": 1.75, "binding_of_that_frozen_cluster_to_the_slab_eV": 0.57, "distance_to_its_periodic_image_ang": 7.6, "atoms_from_its_middle_ang": ["Zn -1.93 0.28 -0.40", "Zn 0.63 0.30 -0.28", "Zn -0.65 -1.94 -0.45", "Zn 2.68 1.92 -0.59", "Zn -0.73 -0.56 1.72"], "nearest_slab_atoms_ang": ["N 3.21 1.48 -3.77", "B 3.21 2.93 -3.75", "B 1.96 0.76 -3.78", "B -1.79 -1.40 -3.79", "B -3.04 0.76 -3.76", "N -1.79 1.48 -3.78", "N -0.54 -0.68 -3.82", "N -1.79 -2.84 -3.77", "B 0.71 -1.40 -3.79", "N 1.96 3.65 -3.74", "B -0.54 -3.57 -3.76", "N -3.04 -0.68 -3.78", "N 0.71 -2.84 -3.76", "N 0.71 1.48 -3.78", "B -0.54 0.76 -3.79"]}}, "lone_adatom": {"binding_against_the_free_atom_eV": {"r²SCAN+rVV10": 0.14, "PBEsol": 0.05, "rev-vdW-DF2": 0.12}, "in_r²SCAN+rVV10": {"each_atom's_nearest_in_the_slab_ang": ["B 3.54"], "heights_over_the_clean_slab's_highest_atom_but_H_ang": [3.23], "largest_move_of_a_slab_atom_but_H_ang": 0.03, "bader_charge_e": 0.02, "atoms'_Hirshfeld_moments_muB": [0.0], "moment_of_the_cell_muB": 0.0, "highest_filled_and_lowest_empty_level_on_the_mesh_from_the_vacuum_eV": [-6.09, -1.13]}}, "free_atom's_unpaired_electrons": {"r²SCAN+rVV10": 0.0, "PBEsol": 0.0, "rev-vdW-DF2": 0.0, "HSE06+D3(BJ)": 0.0}, "bulk_metal_cohesive_energy_eV": {"r²SCAN+rVV10": 1.69, "PBEsol": 1.58, "rev-vdW-DF2": 1.1}, "clean_slab_in_r²SCAN+rVV10": {"band_edges_from_the_vacuum_on_a_3x3_mesh_through_Gamma_eV": [-6.04, -0.84]}, "other_runs": "Those of the lone adatom, the clean slab and the other references are in this pair's record of two atoms, and each smaller cluster's in its own.", "notes_on_the_results": {"doubts": ["With 5 Zn a learned potential gave a lower structure that came too near its periodic image, such as an endless chain, so a larger cell may hold a lower and longer shape."]}, "run_times": ["relaxations with a learned potential, and not DFT, 5 runs (55 atoms): 1 to 12 s each on one shared H100.", "search for a cluster's structures on the learned potential PET-MAD-S v1.6.0 (55 atoms): 253 s on 8 vCPUs (AMD EPYC).", "search for a cluster's structures on the learned potential PET-OMat-S v1.0.0 (55 atoms): 170 s on 8 vCPUs (Intel Xeon).", "r²SCAN+rVV10 points of a first look at a cluster, in the DFT code, 10 runs (55 atoms): 43 to 316 s each on 8 vCPUs (AMD EPYC, AMD EPYC 9755, Intel Xeon).", "r²SCAN+rVV10 points of a first look at a cluster (first steps chosen on PET-MAD-S v1.6.0, corrected to them), in the DFT code, 5 runs (55 atoms): 54 to 123 s each on 8 vCPUs (AMD EPYC, AMD EPYC 9755, Intel Xeon).", "r²SCAN+rVV10 points of a first look at a cluster (first steps chosen on PET-OMat-S v1.0.0, corrected to them), in the DFT code, 3 runs (55 atoms): 47 to 64 s each on 8 vCPUs (AMD EPYC).", "r²SCAN+rVV10 points that relax a cluster, in the DFT code, 9 runs (55 atoms): 12 to 122 s each on 8 vCPUs (AMD EPYC, Intel Xeon).", "r²SCAN+rVV10 points that relax a cluster, with the search for lower states, in the DFT code, 4 runs (55 atoms): 87 to 209 s each on 16 vCPUs (AMD EPYC, Intel Xeon).", "PBEsol points that relax a cluster, with the search for lower states, in the DFT code, 2 runs (55 atoms): 34 to 64 s each on 16 vCPUs (AMD EPYC, Intel Xeon).", "rev-vdW-DF2 points that relax a cluster, with the search for lower states, in the DFT code, 2 runs (55 atoms): 77 to 89 s each on 16 vCPUs (AMD EPYC).", "r²SCAN+rVV10 single points of a cluster lifted off its slab, with the search for lower states, in the DFT code, 2 runs (5 atoms): 86 to 157 s each on 8 vCPUs (AMD EPYC, Intel Xeon)."]}